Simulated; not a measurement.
{"property": "binding of a point defect to a dislocation", "host": "Nb", "host_structure": "bcc", "dislocation": "1/2⟨111⟩ edge dislocation", "burgers_vector": "1/2⟨111⟩, 2.83 Å long", "line": "⟨112⟩", "glide_plane": "{110}", "defect": "Cr in place of Nb", "series": ["Substitutes for Nb, and its vacancy, at the 1/2⟨111⟩ edge dislocation in Nb, by defect", "Cr in place of Nb at the dislocations of Nb, by dislocation", "Substitutional Cr at the 1/2⟨111⟩ edge dislocation in bcc elements, by host"], "definition": "The defect's energy in the perfect crystal less that at its best place found at the core, each over the same cell without it, so that a positive value means attraction. The defect is defined by the atoms added and removed, and may take any shape.", "cell": "A periodic cell of 414 atoms, 8.0 Å long along the line, has two straight dislocations of opposite sign. Each lies 20 Å from the nearest other, and the cell was strained to cancel its mean normal stresses across the line, which leaves shear stresses of up to 0.2 GPa. One dislocation takes the defect.", "method": "Plane-wave PAW DFT in our DFT code, at 0 K, with no vibrations or spin–orbit coupling. Every run has a cutoff of 330 eV (the middle of its fade, and below the program's default for many elements) and Gaussian smearing of 0.25 eV. PBEsol relaxed the structures, at its own lattice. The values in r²SCAN and RPBE are single points on those, scaled to each one's own volume. Each supercell's energy follows our DFT code's search for lower electronic states, magnetic ones included. The reference is a perfect supercell of 216 atoms with the same length along the line. Forces are under 0.02 eV/Å, with the atoms over 11 Å across the line from the defect held, on a 1×1×2 k-mesh that is shifted by a quarter step. Half-shifted meshes of 2×2×8 and 3×3×8 in the two cells, run from the same moments with no new search, change PBEsol's binding by +0.01 eV, which is added to each method's value. They also decide between places within 0.08 eV.", "search": "At the core the learned potential PET-OMat made 47 relaxations, from unlike sites and from random leaps. DFT relaxed 6 structures: the lowest of those and some sites picked for their strain or bonding. The perfect crystal was searched likewise, with 1 in DFT.", "known_errors": "This kind of calculation narrowly missed its check against measurements. r²SCAN gave 9 of 13 bindings within a factor of 1.5 (median error 18%), while H in Al, N in Fe, O in Ta and Ag in Al were 36 to 70% too weak. Differences between like cases had 13 of 16 signs right, but a median error of 53%, where 50% was allowed. That covers only the hosts Al, Fe, Ni, Cu, Ag, Ta and W. In a test with embedded-atom potentials, this cell bound a vacancy 8% more strongly in W and 2% more strongly in Fe than a cell over twice as wide. In 5 DFT repeats, a line at least half as long again changed the binding by 0.015 eV (3%) on average. In 11 random cases, a search twice as wide and from another seed changed none by over 0.03 eV (3%). On nine bindings in Al, Cu, Mo and W, eight of them in smaller cells, r²SCAN in VASP differed by 0.012 eV (2%) on average, and by at most 0.035 eV (9%). On 27 in Al, Nb and Ta it differed by 0.029 eV (4%) on average, and most for Fe, whose moments differed too: by 0.12 eV (14%) in Ta, and by 0.23 eV in Nb, where our DFT code found no binding. In 58 tests of r²SCAN, PBEsol and RPBE on small cells, these settings gave forces within 0.5% of those at 600 eV with the default cores.", "doubts": ["Some of these results are doubtful; see the notes after them."], "binding_energy_eV": {"PBEsol": 0.59, "r²SCAN": 0.45, "RPBE": 0.52}, "agreement": "All find attraction. They span 0.14 eV, or 27% of their mean size.", "by_place": {"about": "PBEsol's binding at each unlike place that it relaxed, on the relaxations' mesh, plus the finer meshes' change of the best place's binding. So the other rows can be 0.1 eV off.", "columns": ["x from the core's middle (Å)", "y", "the clean site's volume (% over the crystal's)", "nearest atoms", "binding (eV)"], "rows": [[-0.1, -0.9, -3.1, "8 Nb at 2.39–2.90 Å", 0.59], [0.8, -0.8, -3.5, "8 Nb at 2.40–2.95 Å", 0.57], [-1.0, -0.8, -3.5, "8 Nb at 2.40–2.95 Å", 0.56], [-1.9, -0.8, -3.3, "8 Nb at 2.41–2.99 Å", 0.5], [13.4, 0.0, 0.1, "14 Nb at 2.74–3.28 Å", -0.02, "between the dislocations"], [0.4, 2.0, 12.2, "9 Nb at 2.58–3.19 Å", -0.52]]}, "structures_in_PBEsol": {"about": "Of the main states. Atoms are given in Å from the guest, with z along the line, and at the core y normal to {110}. The crystal's nearest neighbours are 2.83 Å apart. A Löwdin charge depends on its basis, and suits only a comparison of the two places.", "clean_core": {"atoms_unlike_the_crystal's_by_common_neighbour_analysis_in_8.02_ang_of_line": {"other": 13}}, "at_the_core": {"ang_from_the_core's_middle": 0.9, "side": "the extra half-plane's (compressed)", "clean_site's_Voronoi_volume_percent_over_the_crystal's": -3.1, "nearest_atoms": "8 Nb at 2.39–2.90 Å", "ang_off_its_site": 0.2, "host_atoms_that_moved_over_0.3_bonds": 0, "Lowdin_charge_e": 0.33, "moment_added_to_the_cell_muB": 0.0, "atoms": ["Cr 0.00 0.00 0.00", "Nb 2.37 0.34 0.07", "Nb -2.37 0.36 -0.06", "Nb 0.88 -2.17 -1.31", "Nb -0.89 -2.16 1.32", "Nb -0.82 0.15 -2.70", "Nb 0.82 0.14 2.70", "Nb 0.44 2.54 1.32", "Nb -0.46 2.54 -1.31", "Nb 1.67 0.24 -2.56", "Nb -1.67 0.26 2.56", "Nb -1.81 -2.15 -1.32", "Nb 1.80 -2.17 1.32", "Nb 2.71 2.77 -1.30", "Nb -2.73 2.79 1.31"]}, "in_the_perfect_crystal": {"nearest_atoms": "14 Nb at 2.75–3.25 Å", "ang_off_its_site": 0.0, "host_atoms_that_moved_over_0.3_bonds": 0, "Lowdin_charge_e": 0.34, "moment_added_to_the_cell_muB": 0.0, "atoms": ["Cr 0.00 0.00 0.00", "Nb -0.92 -2.24 1.30", "Nb 0.92 -2.24 -1.30", "Nb -0.92 2.24 1.30", "Nb 0.92 2.25 -1.30", "Nb -2.75 0.00 -0.01", "Nb 2.75 0.00 0.01", "Nb 0.92 0.00 2.62", "Nb -0.92 0.00 -2.62", "Nb -1.87 0.00 2.66", "Nb -1.88 -2.29 -1.34", "Nb 1.88 -2.29 1.34", "Nb -1.87 2.30 -1.34", "Nb 1.88 2.30 1.34", "Nb 1.87 0.00 -2.66"]}}, "notes_on_the_results": {"doubts": ["The defect's moment in the perfect crystal is 1.6 μB in r²SCAN, but its structure was relaxed with 0.0."]}, "run_times": ["PBEsol relaxation of the host alone in the dipole's cell, with a search for lower electronic states, in our DFT code (414 atoms): 116 s on one H200.", "a search of a defect's sites and shapes, with the learned potential PET-OMat, 2 runs (216 to 414 atoms): 58 to 89 s each on 16 vCPUs (AMD EPYC, Intel Xeon).", "PBEsol relaxation of the defect in the dipole's cell, with a search for lower electronic states, in our DFT code, 6 runs (414 atoms): 88 to 155 s each on one H100.", "PBEsol single point of the host alone in the dipole's cell, on a finer mesh, in our DFT code (414 atoms): 38 s on one H200.", "PBEsol single point of the defect in the dipole's cell, on a finer mesh, in our DFT code, 3 runs (414 atoms): 35 s each on one H100.", "r²SCAN single point of the defect in the dipole's cell, with a search for lower electronic states, in our DFT code (414 atoms): 103 s on one H100.", "r²SCAN single point of the host alone in the dipole's cell, with a search for lower electronic states, in our DFT code (414 atoms): 129 s on one H200.", "RPBE single point of the defect in the dipole's cell, with a search for lower electronic states, in our DFT code (414 atoms): 77 s on one H100.", "RPBE single point of the host alone in the dipole's cell, with a search for lower electronic states, in our DFT code (414 atoms): 71 s on one H200.", "PBEsol relaxation of the host alone in the perfect supercell, with a search for lower electronic states, in our DFT code (216 atoms): 700 s on 16 vCPUs (AMD EPYC).", "PBEsol relaxation of the defect in the perfect supercell, with a search for lower electronic states, in our DFT code (216 atoms): 27 s on one H100.", "PBEsol single point of the host alone in the perfect supercell, on a finer mesh, in our DFT code (216 atoms): 21 s on one H100.", "PBEsol single point of the defect in the perfect supercell, on a finer mesh, in our DFT code (216 atoms): 22 s on one H100.", "r²SCAN single point of the defect in the perfect supercell, with a search for lower electronic states, in our DFT code (216 atoms): 27 s on one H100.", "r²SCAN single point of the host alone in the perfect supercell, with a search for lower electronic states, in our DFT code (216 atoms): 1,502 s on 16 vCPUs (AMD EPYC).", "RPBE single point of the defect in the perfect supercell, with a search for lower electronic states, in our DFT code (216 atoms): 33 s on one H100.", "RPBE single point of the host alone in the perfect supercell, with a search for lower electronic states, in our DFT code (216 atoms): 779 s on 16 vCPUs (AMD EPYC)."]}